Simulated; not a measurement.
{"material": "Pnma TiSi(110) on Fm-3m GeTe(110)", "family": "metals on semiconductors and insulators", "design": {"substrate": "GeTe Fm-3m", "film": "TiSi", "fit": 1}, "method": "One abrupt interface between two stoichiometric slabs in vacuum, at 0 K, with the film strained to the substrate. Indices are on the axes of each space group's standard setting. Each crystal was relaxed beforehand in r²SCAN+rVV10 in VASP. The learned potential PET-MAD ranked its faces and endings, and with D3 chose the arrangement, and but for magnetic metals and some other magnets set the film's thinning and inner displacements and each slab's far face, which DFT holds as they are. r²SCAN+rVV10 in our DFT code (PAW, 480 eV, dipole correction) relaxed up to 6 Å on each side of the interface, and the same atoms of each slab alone, for up to three pairs of endings. The values are those of the pair with the highest work of separation less the cost of its two cuts, which is the potential's less what the bare slabs gain in DFT. Band edges are those of the unstrained bulk crystals in HSE06, plus any spin–orbit shift from r²SCAN in VASP, lined up by the atoms' potentials in each slab's middle, and followed to the interface along any field there.", "check_against_measurements": {"summary": "The barriers were compared with published measurements on 249 pairs, whatever face was measured and with a pair's two barriers related by its measured gap, and were 0.45 eV off for electrons and 0.53 for holes (root mean square), with the largest misses on wide gaps. Their differences between two substrates under one metal beat predicting none, though for electrons only narrowly without the gaps of over 5 eV, but those between two metals on one substrate didn't: they were 0.44 eV off against 0.38, though 70% of those measured at 0.2 eV or more had the right sign. The works were compared with those of 62 pairs, mostly from liquid drops on ceramics or glass and then raised by 28% (the median by which the solid metals' calculated surface energies exceed their liquids' measured surface tensions), and were 0.76 J/m² too high on average, most of all on nitrides, SiC and diamond, and their differences were worse than predicting none (1.04 against 0.54 J/m²). The dipole is unchecked. Where two metals' barriers were calculated to differ by 0.65 eV or more, the measured difference was typically a third of that, so a ranking of metals is the calculation's, and may not hold in real contacts. The 25 electron barriers that were calculated at 0.6 eV or less, with 1.5 eV or more for holes, were 0.5 eV too low on average. About a fifth of the library was added after this comparison: most of its magnets, ordered alloys and semimetals, every crystal of over 24 atoms, and those with Pr, Nd or a noble gas. Eleven electron barriers with those metals, seven of them Cr's, were then 0.77 eV off, or 0.43 without Cr on BN, which was 2.2 eV too low. Three more were stopped unfinished.", "properties": {"electron barrier": {"bar": "missed, with an error in a change of substrate of 0.63 eV, against a bar of 0.40 and 1.31 for predicting no change", "least_change_taken_as_resolved": "0.65 eV"}, "hole barrier": {"bar": "missed, with an error in a change of substrate of 0.80 eV, against a bar of 0.40 and 1.71 for predicting no change", "least_change_taken_as_resolved": "0.8 eV"}}, "failed": {"a barrier's change between two metals on one substrate": "an error of 0.44 eV, against a bar of 0.40 and 0.38 for predicting no change", "work of separation": "an error in a change of 1.04 J/m², against a bar of 0.45 and 0.54 for predicting no change"}}, "known_limit": "Against measurements of liquid metals on crystals with a gap, this method's works of separation did worse than predicting no change. They are those of ideal, clean faces, and can be many times the measured ones, above all on diamond, SiC and nitrides. Our DFT code often warns that a k-mesh, which is shifted off Γ, lacks the crystal's symmetry. For 107 bulk crystals with that warning, the HSE06 gaps were within 0.1 eV of VASP's. Its effect on the slabs is untested.", "warnings": ["Spin–orbit coupling may close or invert GeTe's gap, which these edges don't allow for, so they may be out by a few tenths of an eV.", "Nothing tests how far the two crystals would react in time, or whether this interface could be grown. Other faces, endings or oxygen contents can give very different values."], "caution": "Some of these results are doubtful; see the notes after them.", "substrate": {"formula": "GeTe", "space_group": "Fm-3m", "lattice_lengths_A": [5.945, 5.945, 5.945], "face": "(110)", "cells_in_the_ending": 1, "outer_planes_before_relaxing": "GeTe, GeTe at 2.1 Å", "on_the_relaxed_bare_face": "each element's outermost atom lies at a depth of 0.0 Å for Te and 0.3 Å for Ge", "hse06_gap_eV": 0.28, "r2scan_rvv10_gap_without_spin_orbit_coupling_eV": 0.12, "spin_orbit_coupling_included": true, "bare_ionisation_energy_eV": 4.54, "bare_electron_affinity_eV": 4.26}, "film": {"formula": "TiSi", "space_group": "Pnma", "lattice_lengths_A": [6.5, 3.627, 4.988], "face": "(110)", "cells_in_the_ending": 1, "outer_planes_before_relaxing": "Ti, Si₂ at 0.6 Å, Ti at 1.1 Å, Ti at 1.6 Å", "on_the_relaxed_bare_face": "each element's outermost atom lies at a depth of 0.0 Å for Ti and 0.0 Å for Si", "note": "The lattice lengths are the unstrained crystal's, and the bare levels the strained film's.", "bare_work_function_eV": 4.12}, "fit": "2 cells of TiSi(110) on 3 of GeTe(110), with [1-10] along [1-1-2], in 75.0 Å² and 130 atoms; the film is strained by +3.2% and −2.2% in the plane and −0.1% along its normal", "values": {"electron_barrier_eV": 0.26, "hole_barrier_eV": 0.02, "work_of_separation_J_per_m2": 1.37, "shortest_distance_across_A": 2.44, "interface_dipole_eV": -0.4}, "standard_errors": {"work_of_separation_J_per_m2": 0.03, "electron_barrier_eV": 0.21, "hole_barrier_eV": 0.21, "interface_dipole_eV": 0.21, "shortest_distance_across_A": 0.04}, "definitions": {"electron_barrier_eV": "The substrate's conduction edge less the Fermi level.", "hole_barrier_eV": "The Fermi level less the substrate's valence edge.", "work_of_separation_J_per_m2": "The energy to part the interface into two relaxed slabs, with the film still strained.", "shortest_distance_across_A": "The shortest distance between an atom of the substrate and one of the film.", "interface_dipole_eV": "How far joining raises the film's levels against the substrate's, from where a common vacuum level puts them.", "standard_errors": "Rough allowances for tied endings, a field in a slab, charge in r²SCAN's bands or a semimetal's gap on the k-mesh. They aren't statistical, and leave out the method's own error."}, "search": ["the learned potential PET-MAD, with D3's dispersion, relaxed 32 placings of 2 pairs of endings, and has a work of separation of 1.58 J/m² for this one", "GeTe ends, before relaxing and in one cell of its face, in GeTe, GeTe at 2.1 Å", "TiSi ends, before relaxing and in one cell of its face, in Ti, Si₂ at 0.6 Å, Ti at 1.1 Å, Ti at 1.6 Å"], "other_endings": ["in the same DFT with TiSi ending in Si, Ti at 0.4 Å, Ti at 0.9 Å, Si₂ at 1.4 Å (the cut goes through a plane of Si₂, and leaves it partly filled, with Si), which ranks 0.02 J/m² behind: electron barrier 0.38 eV, hole barrier −0.10 eV, dipole −0.28 eV and work of separation 1.43 J/m², with a bare work function of 4.37 eV for TiSi and Si–Ge nearest across (its joined cell's furthest atom, of Ge, moved 2.73 Å; less sure, for charge in r²SCAN's own bands, a negative barrier, a rearranged joined cell and the start of a reaction or of mixing)", "another pair of endings ties with the first, in this ranking or in the potential's alone, so its values could have come first"], "bonding": "shortest distance across 2.44 Å (Si–Ge, the film's atom first); contacts within 1.17 times their covalent radii and 0.7 Å of both atoms' shortest: Si–Ge 5.3 per nm² at 2.44–2.70 Å, Ti–Ge 9.3 per nm² at 2.56–3.23 Å, Si–Te 1.3 per nm² at 2.66 Å, Ti–Te 6.7 per nm² at 2.73–3.09 Å", "structure": {"cell_A": [[4.204, 5.945, 0.0], [-8.407, 5.945, 0.0], [0.0, 0.0, 48.0]], "symbols": "Ge Te Ge Te Ge Te Ge Te Ge Te Ge Te Ge Te Ge Te Ge Te Ge Te Ge Te Ge Te Ge Te Ge Te Ge Te Ge Te Ge Te Ge Te Ge Te Ge Te Ge Te Ge Te Ge Te Ge Te Ge Te Ge Te Ge Te Ge Te Ge Te Ge Te Ge Te Ge Te Ge Te Ti Si Si Ti Ti Si Si Ti Ti Si Si Ti Ti Si Si Ti Ti Si Si Ti Ti Si Si Ti Ti Si Si Ti Ti Si Si Ti Ti Si Si Ti Ti Si Si Ti Ti Si Si Ti Ti Si Si Ti Ti Si Si Ti Ti Si Si Ti Ti Si Si Ti Ti Si Si Ti", "substrate_atoms": 66, "positions_from_the_learned_potential_A": [[-4.2, 6.12, 7.09], [-4.2, 8.83, 6.8], [-2.1, 8.98, 8.68], [-2.1, 5.88, 8.93], [-4.2, 6.14, 11.21], [-4.2, 8.86, 11.13], [-2.1, 8.92, 13.16], [-2.1, 5.94, 13.16], [-4.2, 5.94, 15.26], [-4.2, 8.92, 15.26], [-2.1, 8.92, 17.37], [-2.1, 5.94, 17.37], [-4.2, 5.94, 19.47], [-4.2, 8.92, 19.47], [-2.1, 8.92, 21.57], [-2.1, 5.94, 21.57], [-4.21, 5.89, 23.75], [-4.2, 8.98, 23.64], [-2.12, 8.85, 25.77], [-2.14, 6.08, 25.85], [-4.28, 5.8, 27.59], [-3.97, 9.13, 28.17], [0.0, 0.17, 7.09], [0.0, 2.89, 6.8], [2.11, 3.04, 8.68], [-6.3, 5.88, 8.93], [0.0, 0.19, 11.21], [-0.0, 2.92, 11.13], [-6.31, 8.92, 13.16], [-6.31, 5.94, 13.16], [0.0, 0.0, 15.26], [0.0, 2.97, 15.26], [2.1, 2.97, 17.37], [-6.31, 5.94, 17.37], [0.0, 0.0, 19.47], [0.0, 2.97, 19.47], [2.1, 2.97, 21.57], [-6.31, 5.94, 21.57], [4.13, 5.85, 23.77], [0.06, 3.03, 23.71], [-6.27, 8.76, 25.62], [-6.36, 6.0, 25.63], [2.98, 5.48, 28.69], [0.14, 2.54, 27.81], [0.0, 6.12, 7.09], [0.0, 8.83, 6.8], [-2.1, 3.04, 8.68], [2.1, 5.88, 8.93], [0.0, 6.14, 11.21], [-0.0, 8.86, 11.13], [-2.1, 2.97, 13.16], [2.1, 5.94, 13.16], [0.0, 5.94, 15.26], [-0.0, 8.92, 15.26], [-2.1, 2.97, 17.37], [2.1, 5.94, 17.37], [0.0, 5.94, 19.47], [-0.0, 8.92, 19.47], [-2.1, 2.97, 21.57], [2.1, 5.94, 21.57], [0.08, 5.85, 23.7], [-4.18, 3.04, 23.74], [-2.13, 2.82, 25.77], [2.06, 6.0, 25.93], [-0.48, 6.54, 29.28], [-4.23, 3.16, 27.77], [-4.51, 10.34, 41.2], [-2.82, 8.27, 41.16], [-7.43, 6.52, 40.94], [-5.67, 4.39, 40.31], [1.19, 2.96, 39.85], [-5.43, 6.88, 39.74], [2.62, 4.91, 39.17], [-4.12, 8.85, 38.81], [-7.77, 5.9, 38.36], [-1.96, 9.85, 37.91], [-6.42, 7.9, 37.67], [-4.67, 5.82, 37.29], [2.16, 4.34, 36.74], [-4.46, 8.19, 36.37], [3.65, 6.29, 36.1], [-3.13, 10.22, 35.7], [-6.8, 7.29, 35.2], [-5.17, 5.29, 34.83], [-5.46, 9.32, 34.52], [-3.7, 7.21, 34.13], [3.16, 5.74, 33.63], [-3.49, 9.58, 33.21], [0.41, 1.72, 32.94], [-6.36, 5.67, 32.57], [-5.81, 8.66, 32.1], [-4.16, 6.67, 31.69], [-4.47, 10.7, 31.32], [-2.75, 8.63, 30.88], [-0.03, 1.21, 30.44], [-6.68, 5.13, 30.01], [1.61, 3.44, 29.8], [-5.35, 7.16, 29.54], [-0.31, 7.37, 41.2], [1.38, 5.3, 41.16], [-3.23, 3.55, 40.94], [-1.47, 1.42, 40.31], [-3.01, 5.93, 39.85], [-1.23, 3.91, 39.74], [-1.58, 7.88, 39.17], [0.08, 5.88, 38.81], [-3.57, 2.93, 38.36], [2.24, 6.88, 37.91], [-2.21, 4.92, 37.67], [-0.47, 2.85, 37.29], [-2.04, 7.32, 36.74], [-0.26, 5.22, 36.37], [-0.56, 9.26, 36.1], [1.07, 7.25, 35.7], [-2.6, 4.32, 35.2], [-0.96, 2.31, 34.82], [-1.27, 6.34, 34.52], [0.5, 4.23, 34.11], [-1.07, 8.74, 33.67], [0.72, 6.62, 33.25], [-3.79, 4.71, 32.97], [-2.17, 2.71, 32.6], [-1.6, 5.68, 32.08], [0.04, 3.66, 31.64], [-0.3, 7.82, 31.42], [1.46, 5.67, 31.03], [-4.27, 4.23, 30.51], [-2.48, 2.08, 30.15], [-2.86, 6.21, 29.77], [-1.27, 4.1, 29.55]], "relaxed_positions_A": [[-4.2, 6.12, 7.09], [-4.2, 8.83, 6.8], [-2.1, 8.98, 8.68], [-2.1, 5.88, 8.93], [-4.2, 6.14, 11.21], [-4.2, 8.86, 11.13], [-2.1, 8.92, 13.16], [-2.1, 5.94, 13.16], [-4.2, 5.94, 15.26], [-4.2, 8.92, 15.26], [-2.1, 8.92, 17.37], [-2.1, 5.94, 17.37], [-4.2, 5.94, 19.47], [-4.2, 8.92, 19.47], [-2.1, 8.92, 21.57], [-2.1, 5.94, 21.57], [-4.21, 5.84, 23.78], [-4.23, 8.95, 23.61], [-2.08, 8.79, 25.71], [-2.13, 6.01, 25.84], [-4.36, 5.72, 27.64], [-3.99, 9.13, 28.11], [0.0, 0.17, 7.09], [0.0, 2.89, 6.8], [2.11, 3.04, 8.68], [-6.3, 5.88, 8.93], [0.0, 0.19, 11.21], [-0.0, 2.92, 11.13], [-6.31, 8.92, 13.16], [-6.31, 5.94, 13.16], [0.0, 0.0, 15.26], [0.0, 2.97, 15.26], [2.1, 2.97, 17.37], [-6.31, 5.94, 17.37], [0.0, 0.0, 19.47], [0.0, 2.97, 19.47], [2.1, 2.97, 21.57], [-6.31, 5.94, 21.57], [4.09, 5.82, 23.76], [0.05, 3.0, 23.71], [-6.24, 8.73, 25.63], [-6.37, 5.94, 25.63], [3.0, 5.49, 28.71], [0.14, 2.5, 27.81], [0.0, 6.12, 7.09], [0.0, 8.83, 6.8], [-2.1, 3.04, 8.68], [2.1, 5.88, 8.93], [0.0, 6.14, 11.21], [-0.0, 8.86, 11.13], [-2.1, 2.97, 13.16], [2.1, 5.94, 13.16], [0.0, 5.94, 15.26], [0.0, 8.92, 15.26], [-2.1, 2.97, 17.37], [2.1, 5.94, 17.37], [0.0, 5.94, 19.47], [0.0, 8.92, 19.47], [-2.1, 2.97, 21.57], [2.1, 5.94, 21.57], [-0.03, 5.82, 23.71], [-4.18, 2.99, 23.7], [-2.1, 2.76, 25.76], [2.04, 5.93, 25.93], [-0.47, 6.56, 29.33], [-4.23, 3.09, 27.73], [-4.56, 10.3, 41.26], [-2.86, 8.22, 41.21], [-7.47, 6.47, 40.99], [-5.71, 4.34, 40.36], [1.15, 2.91, 39.9], [-5.47, 6.83, 39.8], [2.58, 4.86, 39.22], [-4.16, 8.8, 38.86], [-7.82, 5.85, 38.41], [-2.0, 9.8, 37.96], [-6.46, 7.85, 37.73], [-4.71, 5.77, 37.34], [2.12, 4.3, 36.79], [-4.51, 8.14, 36.42], [3.6, 6.24, 36.15], [-3.17, 10.17, 35.75], [-6.84, 7.24, 35.26], [-5.2, 5.25, 34.86], [-5.49, 9.28, 34.56], [-3.72, 7.19, 34.16], [3.13, 5.73, 33.65], [-3.51, 9.58, 33.24], [0.41, 1.71, 32.97], [-6.35, 5.67, 32.58], [-5.8, 8.65, 32.1], [-4.14, 6.66, 31.71], [-4.47, 10.7, 31.34], [-2.76, 8.62, 30.89], [-0.03, 1.22, 30.44], [-6.69, 5.13, 30.0], [1.62, 3.44, 29.81], [-5.31, 7.17, 29.54], [-0.35, 7.32, 41.26], [1.34, 5.25, 41.21], [-3.27, 3.5, 40.99], [-1.51, 1.37, 40.36], [-3.05, 5.88, 39.9], [-1.27, 3.86, 39.8], [-1.62, 7.84, 39.22], [0.04, 5.83, 38.86], [-3.61, 2.88, 38.41], [2.2, 6.83, 37.96], [-2.26, 4.88, 37.73], [-0.51, 2.8, 37.34], [-2.08, 7.27, 36.79], [-0.3, 5.17, 36.42], [-0.6, 9.21, 36.15], [1.03, 7.2, 35.75], [-2.64, 4.27, 35.26], [-0.98, 2.26, 34.86], [-1.3, 6.3, 34.55], [0.49, 4.21, 34.15], [-1.09, 8.71, 33.69], [0.7, 6.61, 33.3], [-3.8, 4.7, 33.0], [-2.16, 2.7, 32.61], [-1.59, 5.68, 32.08], [0.07, 3.66, 31.67], [-0.29, 7.82, 31.45], [1.48, 5.68, 31.04], [-4.27, 4.23, 30.51], [-2.49, 2.11, 30.16], [-2.84, 6.18, 29.77], [-1.19, 4.1, 29.56]], "largest_force_eV_per_A": 0.035}, "notes_on_the_results": {"warnings": ["The Fermi level has reached r²SCAN's own valence band, whose carriers hold it back, so the barriers are less sure. The edges are read just behind the relaxed atoms.", "The joined cell has rearranged, moving an atom of Ge in GeTe by 1.7 Å, and another search could end elsewhere.", "The crystals have begun to react or mix, and the values include that. These atoms have lost at least half of their shortest bonds to their own crystal, and are bonded to the other: 1 Ge of GeTe (from Te to Si)."]}, "run_times": ["structure search with the learned potential PET-MAD and D3 (130 atoms): 257 s on 16 vCPUs (AMD EPYC).", "r²SCAN+rVV10 potentials and edges of a bulk crystal in our DFT code (2 atoms): 3 s on 16 vCPUs (AMD EPYC).", "HSE06 band edges of a bulk crystal in our DFT code (2 atoms): 5 s on 16 vCPUs (AMD EPYC).", "r²SCAN+rVV10 relaxation of a slab in our DFT code, 5 runs (64 to 130 atoms): 41 to 271 s each on 16 vCPUs (AMD EPYC).", "r²SCAN+rVV10 single point of a slab in our DFT code, 2 runs (130 atoms): 234 to 268 s each on 60 vCPUs (Intel Xeon).", "r²SCAN+rVV10 single point of a slab in our DFT code, 3 runs (64 to 66 atoms): 57 to 109 s each on 16 vCPUs (AMD EPYC)."]}